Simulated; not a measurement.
{"property": "how strain changes a point defect's energies", "host": "monoclinic ZrO2", "formula": "ZrO2", "defect": "Sr on a site of Zr paired with Ta on a site of Zr", "symbol": "Sr_Zr–Ta_Zr", "method": "Plane-wave PAW DFT, in a supercell of 144 sites with one k-point away from Γ, Gaussian smearing of 0.01 eV and no symmetry, at 0 K and without vibrations, dispersion or spin–orbit coupling. Each charge starts from its own lowest site, structure and spin, which a search of many sites, rebonded shapes and random moves had found in r²SCAN and HSE06, without strain and with an older build. HSE06 relaxed the atoms to 0.005 eV/Å without strain, and to 0.01 at each strain of the series. DD-r²SCAN and r²SCAN each moved the atoms again, without strain. Each method has its own lattice and elastic constants, and its cutoff's middle is 510 eV in HSE06, 570 eV in DD-r²SCAN and 570 eV in r²SCAN. DD-r²SCAN is a dielectric-dependent global hybrid on r²SCAN, whose 20.6% of exact exchange is the inverse of r²SCAN's optical permittivity. Each relaxed cell was searched for lower electronic states, with an open shell's net spin held. A strained one starts from the unstrained structure and magnetic order, so another form may come lower under strain. Dipoles come from the stress less the perfect supercell's, averaged over the defect's own symmetry. Charged formation energies have Kumagai and Oba's correction, with r²SCAN's static permittivity and its slope in the strain. Their dipoles take the band edge's own slope, in place of the program's estimated offset.", "known_error": "Against measurements, and as a share of their mean size, HSE06 missed the volumes of 12 dopants in Si, Ge, GaAs and diamond by 20% on average, the pressure shifts of 16 levels in Si, Ge, GaAs and InP by 19%, and the traceless dipoles of 6 defects in Si and diamond by 26%, with every clear sign right. Most of those levels' shifts are largely the band's own. No other host was checked, and so no oxide or nitride.", "definitions": "Strain and stress are positive in tension. The conventional cell's a lies along x and its b in the plane of x and y, and tensors are listed as xx, yy, zz, yz, xz and xy. The elastic dipole is minus the formation energy's slope in the strain, with the atoms' chemical potentials fixed. The relaxation volume is that energy's slope in the pressure, where 1 Å³ is 6.24 meV/GPa. It's the crystal's change of volume at a fixed number of sites. An atom's listed neighbours are only its nearest, and may leave out bonds that are over about a tenth longer. A charged defect's values depend on where its electrons go, and have the Fermi level tied to the valence band's top unless they name the conduction band. Where a strain splits either edge, dipoles and slopes take its mean, while the series takes the highest valence state and the lowest conduction one. Under biaxial strain the crystal is a film on the named plane with a free face, and under uniaxial stress a bar along the named direction with free sides, both by linear elasticity. The values hold only for the printed form and its copies under the host's symmetry. Any form on an unlike site or along an unlike bond wasn't strained, though it can lie close in energy and have slopes of the other sign.", "notes": ["By the search it can also take the charge +1, at which it wasn't strained.", "All the methods share a supercell and k-point that needn't have the host's symmetry. Where an unpaired electron has nearly equal orbitals to choose from, that can pick one or turn the dipole."], "host_crystal": {"space_group": "P2_1/c", "a_b_c_Å": {"HSE06": [5.15, 5.197, 5.323], "DD-r²SCAN": [5.135, 5.199, 5.305], "r²SCAN": [5.153, 5.225, 5.33]}, "β_in_HSE06_degrees": 99.6, "volume_per_atom_Å3": {"HSE06": 11.71, "DD-r²SCAN": 11.65, "r²SCAN": 11.8}, "bulk_modulus_GPa": {"HSE06": 203, "DD-r²SCAN": 185, "r²SCAN": 176}, "elastic_constants_in_HSE06_GPa": {"C11": 344, "C12": 177, "C13": 107, "C15": 45, "C22": 393, "C23": 170, "C25": -6, "C33": 293, "C35": 1, "C44": 87, "C46": -10, "C55": 92, "C66": 130}, "band_gap_eV": {"HSE06": 5.3, "DD-r²SCAN": 6.02, "r²SCAN": 4.15}, "gap_under_pressure_meV_per_GPa": {"HSE06": -3.6, "DD-r²SCAN": 1.9, "r²SCAN": 0.8}, "dipole_to_add_per_unit_charge_for_the_conduction_band_in_HSE06_eV": [0.1, 3.7, -3.5, 0.0, -2.1, 0.0]}, "states": [{"charge": -1, "net_spin_μB": 0, "structure_in_HSE06": {"point_group_within_0.1_Å": "1", "in_words": "One Sr has 7 O at 2.28 to 2.46 Å, and lies on a site of Zr, which in the perfect crystal has 7 neighbours at a mean 2.15 Å. One Ta has 7 O at 1.90 to 2.25 Å, and lies on a site of Zr, which in the perfect crystal has 7 neighbours at a mean 2.15 Å. The host's other largest moves are O by 0.32 Å.", "nearest_atoms_Å": ["Sr 1.22 -0.18 1.14", "Ta -1.22 0.19 -1.13", "O 0.32 -0.93 -1.02", "O -0.74 0.86 0.63", "O -0.05 1.61 -1.81", "O -1.91 -1.27 -2.48", "O -2.30 1.17 -2.72", "O -2.92 1.23 -0.23", "O -2.31 -1.36 0.08", "O 0.03 -1.99 1.87", "O 2.05 1.36 2.67", "O 2.50 1.41 -0.18", "O 2.91 -1.48 -0.02", "O 2.47 -1.42 2.87"]}, "Bader_charges_and_volumes_in_HSE06": "Sr +1.59 e and 14.1 Å³; Ta +3.08 e and 9.0 Å³; the perfect host's O -1.36 e and 12.7 Å³; the perfect host's Zr +2.73 e and 9.8 Å³", "elastic_dipole_eV": {"HSE06": [15.8, 11.9, 7.0, -0.9, 2.2, 2.2], "DD-r²SCAN": [15.8, 11.6, 6.8, -1.0, 2.5, 2.1], "r²SCAN": [15.1, 11.0, 6.3, -0.9, 2.4, 2.0]}, "relaxation_volume_Å3": {"HSE06": 8.5, "DD-r²SCAN": 8.7, "r²SCAN": 8.6}, "relaxation_volume_with_the_Fermi_level_at_the_conduction_band_Å3": {"HSE06": 9.1, "DD-r²SCAN": 8.4, "r²SCAN": 8.5}, "slopes_of_the_formation_energy": {"meV_per_%_of_biaxial_strain": {"(0 0 1)": {"HSE06": -202, "DD-r²SCAN": -197, "r²SCAN": -188}}, "meV_per_%_of_strain_under_uniaxial_stress": {"[1 0 0]": {"HSE06": -90, "DD-r²SCAN": -91, "r²SCAN": -87}}}}, {"charge": -2, "net_spin_μB": 1, "structure_in_HSE06": {"point_group_within_0.04_Å": "1", "in_words": "One Sr has 7 O at 2.29 to 2.48 Å, and lies on a site of Zr, which in the perfect crystal has 7 neighbours at a mean 2.15 Å. One Ta has 7 O at 1.95 to 2.27 Å, and lies on a site of Zr, which in the perfect crystal has 7 neighbours at a mean 2.15 Å. The host's other largest moves are O by 0.36 Å. The largest moments, in μB, are 0.64 on Ta.", "nearest_atoms_Å": ["Sr 1.24 -0.18 1.11", "Ta -1.24 0.18 -1.11", "O -0.78 0.79 0.69", "O 0.41 -0.96 -1.04", "O -0.01 1.64 -1.83", "O -1.85 -1.32 -2.54", "O -2.30 1.18 -2.73", "O -2.31 -1.39 0.08", "O -2.97 1.29 -0.15", "O 0.05 -1.99 1.87", "O 2.08 1.36 2.66", "O 2.53 1.42 -0.19", "O 2.98 -1.47 -0.01", "O 2.49 -1.41 2.86"]}, "Bader_charges_and_volumes_in_HSE06": "Sr +1.59 e and 14.1 Å³; Ta +2.69 e and 10.4 Å³", "elastic_dipole_eV": {"HSE06": [20.2, 14.1, 6.4, -0.6, 0.9, 2.0], "DD-r²SCAN": [21.1, 13.9, 8.0, -0.7, 1.0, 2.1], "r²SCAN": [19.7, 12.5, 7.1, -0.8, 1.0, 2.0]}, "relaxation_volume_Å3": {"HSE06": 10.1, "DD-r²SCAN": 11.6, "r²SCAN": 11.2}, "relaxation_volume_with_the_Fermi_level_at_the_conduction_band_Å3": {"HSE06": 11.2, "DD-r²SCAN": 11.0, "r²SCAN": 11.0}, "slopes_of_the_formation_energy": {"meV_per_%_of_biaxial_strain": {"(0 0 1)": {"HSE06": -278, "DD-r²SCAN": -266, "r²SCAN": -246}}, "meV_per_%_of_strain_under_uniaxial_stress": {"[1 0 0]": {"HSE06": -132, "DD-r²SCAN": -142, "r²SCAN": -134}}}}], "levels": [{"transition": "(-1/-2)", "notes": ["In r²SCAN it lies outside the gap."], "above_the_valence_band_eV": {"HSE06": 4.96, "DD-r²SCAN": 5.34, "r²SCAN": 4.18}, "growth_of_its_distance_from_the_valence_band_meV_per_GPa": {"HSE06": 10, "DD-r²SCAN": 18, "r²SCAN": 16}, "growth_of_its_distance_from_the_conduction_band_meV_per_GPa": {"HSE06": -13, "DD-r²SCAN": -16, "r²SCAN": -16}}], "agreement_of_the_methods": "Each of the defect's volumes and slopes has 3 methods. Of the 10 that aren't close to zero, they agree on every sign, and their range is a median 8% of the largest size. They agree on the order of the charges' volumes.", "series_in_HSE06": {"hydrostatic_pressure": {"volume_change_%": [-1.5, 0.0, 1.5], "pressure_GPa": [2.91, 0.0, -3.05], "band_gap_eV": [5.294, 5.296, 5.311], "charge_-1": {"change_in_formation_energy_meV": [160, 0, -164], "mean_distance_from_Sr_to_its_7_nearest_O_Å": [2.37, 2.382, 2.397], "mean_distance_from_Ta_to_its_4_nearest_O_Å": [1.972, 1.976, 1.979]}, "charge_-2": {"change_in_formation_energy_meV": [202, 0, -187], "mean_distance_from_Sr_to_its_7_nearest_O_Å": [2.373, 2.384, 2.398], "mean_distance_from_Ta_to_its_5_nearest_O_Å": [2.061, 2.068, 2.076]}, "(-1/-2)_above_the_valence_band_eV": [5.005, 4.963, 4.941]}, "biaxial_strain_on_(0 0 1)": {"strain_%": [-2.0, -1.0, 0.0, 1.0, 2.0], "stress_GPa": [-8.19, -4.09, 0.0, 3.97, 7.74], "volume_change_per_unit_strain": 1.05, "band_gap_eV": [5.553, 5.396, 5.296, 5.226, 5.17], "rise_of_the_valence_top_beyond_its_mean_slope_meV": [-42, -12, 0, -10, -36], "charge_-1": {"change_in_formation_energy_meV": [384, 204, 0, -199, -391], "mean_distance_from_Sr_to_its_7_nearest_O_Å": [2.364, 2.372, 2.382, 2.394, 2.406], "mean_distance_from_Ta_to_its_4_nearest_O_Å": [1.969, 1.972, 1.976, 1.98, 1.984]}, "charge_-2": {"change_in_formation_energy_meV": [581, 297, 0, -265, -504], "mean_distance_from_Sr_to_its_7_nearest_O_Å": [2.366, 2.373, 2.384, 2.396, 2.408], "mean_distance_from_Ta_to_its_5_nearest_O_Å": [2.068, 2.065, 2.068, 2.072, 2.076]}, "(-1/-2)_above_the_valence_band_eV": [5.16, 5.056, 4.963, 4.897, 4.85]}, "uniaxial_stress_along_[1 0 0]": {"strain_%": [-1.0, 0.0, 1.0], "stress_GPa": [-2.3, 0.0, 2.43], "volume_change_per_unit_strain": 0.47, "band_gap_eV": [5.296, 5.296, 5.285], "charge_-1": {"change_in_formation_energy_meV": [87, 0, -94], "mean_distance_from_Sr_to_its_7_nearest_O_Å": [2.379, 2.382, 2.386], "mean_distance_from_Ta_to_its_4_nearest_O_Å": [1.976, 1.976, 1.976]}, "charge_-2": {"change_in_formation_energy_meV": [131, 0, -136], "mean_distance_from_Sr_to_its_7_nearest_O_Å": [2.382, 2.384, 2.387], "mean_distance_from_Ta_to_its_5_nearest_O_Å": [2.067, 2.068, 2.069]}, "(-1/-2)_above_the_valence_band_eV": [5.007, 4.963, 4.921]}}, "run_times": ["HSE06 relaxation and search for lower states of the perfect supercell, in the DFT code (144 atoms): 37 s on one H200.", "HSE06 relaxation and search for lower states, in the DFT code, 2 runs (144 atoms): 37 to 42 s each on one H100.", "HSE06 relaxations and searches for lower states under strain of the perfect supercell, in the DFT code, 2 runs (144 atoms): 54 to 107 s each on one H100.", "HSE06 relaxations and searches for lower states under strain of the perfect supercell, in the DFT code (144 atoms): 51 s on one H200.", "HSE06 relaxations and searches for lower states under strain, in the DFT code, 2 runs (144 atoms): 221 to 292 s each on one H100.", "DD-r²SCAN relaxation and search for lower states of the perfect supercell, in the DFT code (144 atoms): 49 s on one H200.", "DD-r²SCAN relaxation and search for lower states, in the DFT code, 2 runs (144 atoms): 49 to 60 s each on one H100.", "r²SCAN relaxation and search for lower states of the perfect supercell, in the DFT code (144 atoms): 147 s on 8 vCPUs (AMD EPYC).", "r²SCAN relaxation and search for lower states, in the DFT code, 2 runs (144 atoms): 298 to 499 s each on 8 vCPUs (AMD EPYC 9755)."]}